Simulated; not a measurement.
{"formula": "La3Bi2Se", "space_group": "Immm", "property": "plasma frequency and Fermi velocity", "method": {"name": "r²SCAN+rVV10", "program": "The DFT code and BoltzTraP2 26.3.1", "known_error": "In our tests on 28 metals, its plasma frequencies missed the measured ones by 13% in the median and were mostly too high, most of all in the magnets Fe and FeSn, at 1.7 and 2.6 times the measured."}, "notes": ["BoltzTraP2 interpolated the bands from 188 irreducible k-points. The sums over the Fermi surface are at 300 K, without spin–orbit coupling. The plasma frequency is Drude's, unscreened. All electrons are taken to have one mean free path λ, which isn't calculated. Correlations that make electrons heavier are left out."], "structure": {"cell": {"a": 4.563, "b": 6.47, "c": 13.658}, "sites": [["La", "2a", 0, 0, 0], ["La", "4i", 0, 0, 0.3415], ["Bi", "4j", 0.5, 0, 0.1696], ["Se", "2d", 0.5, 0, 0.5]], "relaxed_in": "r²SCAN+rVV10", "starting_structure": "a guess, made by putting other elements into a known structure and scaling its cell"}, "values": {"plasma_frequency_eV": 3.13, "rms_fermi_velocity_1e5_m_per_s": 5.9, "resistivity_times_mean_free_path_1e-16_ohm_m2": 30.2, "lowest_plasma_frequency_eV": 2.93, "highest_plasma_frequency_eV": 3.35, "resistivity_times_mean_free_path_along_best_axis_1e-16_ohm_m2": 27.3, "resistivity_times_mean_free_path_along_worst_axis_1e-16_ohm_m2": 34.6}, "ground_state": {"method": "r²SCAN+rVV10", "program": "dft", "energy_above_hull_meV_per_atom": 19, "magnetic_order": "none"}, "notes_on_the_results": {"notes": ["The plasma frequency is 3.35 eV along b, 3.11 along c and 2.93 along a, with a root mean square of 3.13. On their own k-mesh, these sums have 0.36 states per eV and atom at the Fermi level.", "The resistivity times λ is 27.3 × 10⁻¹⁶ Ω m² along b, 29.5 along c and 34.6 along a, with a harmonic mean of 30.2."]}, "run_times": {"this_property": ["r²SCAN+rVV10 single point with band energies (6 atoms, 240 k-points, bands at 66 k-points): 12 s on 4 vCPUs (AMD EPYC).", "r²SCAN+rVV10 single point with band energies, 2 runs (6 atoms, 240 k-points): 13 s (bands at 188 k-points) and 21 s (bands at 320 k-points) on 16 vCPUs (Intel Xeon).", "BoltzTraP2, band interpolation and Boltzmann transport, 2 runs (6 atoms, 3 bands): 3 s (66 irreducible k-points) and 4 s (188 irreducible k-points) on 4 vCPUs (AMD EPYC).", "Together these used 10 vCPU-minutes."]}}